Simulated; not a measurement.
{"material": "P-3m1 MgO₂H₂(0001) on P-3m1 SnS₂(0001)", "family": "junctions of semiconductors and insulators", "design": {"substrate": "SnS2", "film": "MgO2H2", "fit": 1}, "method": "One abrupt interface between two stoichiometric slabs in vacuum, at 0 K, with the film strained to the substrate. Indices are on the axes of each space group's standard setting. Each crystal was relaxed beforehand in r²SCAN+rVV10 in VASP. The learned potential PET-MAD ranked its faces and endings, and with D3 chose the arrangement, and but for magnetic metals and some other magnets set the film's thinning and inner displacements and each slab's far face, which DFT holds as they are. r²SCAN+rVV10 in our DFT code (PAW, 480 eV, dipole correction) relaxed up to 6 Å on each side of the interface, and the same atoms of each slab alone, for up to three pairs of endings. The values are those of the pair with the highest work of separation less the cost of its two cuts, which is the potential's less what the bare slabs gain in DFT. Band edges are those of the unstrained bulk crystals in HSE06, plus any spin–orbit shift from r²SCAN in VASP, lined up by the atoms' potentials in each slab's middle, and followed to the interface along any field there.", "check_against_measurements": {"summary": "The valence offsets were compared with published measurements on 103 pairs, whatever face was measured, and the conduction offsets on 40, many of them derived from measured gaps. They were 0.91 and 0.93 eV off (root mean square). Half of the valence offsets were within 0.38 eV, but 19 missed by over 1 eV, and the worst by 3.9 eV. Sorted afterwards, those with a face that is said to be made neutral by a partly filled plane, or with a warning of a field, did no better than predicting no change, and those with a gap of over 6 eV were about 1.2 eV off. The work and the dipole are unchecked. About a fifth of the library was added after this comparison: most of its magnets, ordered alloys and semimetals, every crystal of over 24 atoms, and those with Pr, Nd or a noble gas.", "properties": {"valence offset": {"bar": "missed, with a mean error in a change of 0.92 eV, against a bar of 0.35 and 1.76 for predicting no change", "least_change_taken_as_resolved": "0.95 eV"}, "conduction offset": {"bar": "missed, with a mean error in a change of 0.70 eV, against a bar of 0.35 and 1.42 for predicting no change", "least_change_taken_as_resolved": "0.95 eV"}}}, "warnings": ["Nothing tests how far the two crystals would react in time, or whether this interface could be grown. Other faces, endings or oxygen contents can give very different values."], "substrate": {"formula": "SnS2", "space_group": "P-3m1", "lattice_lengths_A": [3.664, 3.664, 5.928], "face": "(0001)", "cells_in_the_ending": 1, "outer_planes_before_relaxing": "S, Sn at 1.5 Å, S at 2.9 Å", "on_the_relaxed_bare_face": "each element's outermost atom lies at a depth of 0.0 Å for S and 1.5 Å for Sn", "hse06_gap_eV": 2.28, "r2scan_rvv10_gap_without_spin_orbit_coupling_eV": 1.69, "spin_orbit_coupling_included": true, "bare_ionisation_energy_eV": 7.31, "bare_electron_affinity_eV": 5.03}, "film": {"formula": "MgO2H2", "space_group": "P-3m1", "lattice_lengths_A": [3.12, 3.12, 4.574], "face": "(0001)", "cells_in_the_ending": 1, "outer_planes_before_relaxing": "H, O at 1.0 Å, Mg at 2.0 Å", "on_the_relaxed_bare_face": "each element's outermost atom lies at a depth of 0.0 Å for H, 1.0 Å for O and 2.0 Å for Mg", "note": "The lattice lengths are the unstrained crystal's, and the bare levels the strained film's.", "hse06_gap_eV": 6.54, "r2scan_rvv10_gap_without_spin_orbit_coupling_eV": 5.34, "spin_orbit_coupling_included": false, "bare_ionisation_energy_eV": 5.57, "bare_electron_affinity_eV": -0.97}, "fit": "4 cells of MgO₂H₂(0001) on 3 of SnS₂(0001), with [2-1-10] along [1-100], in 34.9 Å² and 116 atoms; the film is strained by +1.7% and +1.7% in the plane and −0.4% along its normal", "values": {"valence_offset_eV": 1.15, "conduction_offset_eV": 5.41, "work_of_separation_J_per_m2": 0.23, "shortest_distance_across_A": 2.38, "interface_dipole_eV": -0.59, "alignment": "staggered (type II), with the lower conduction edge in SnS₂ and the higher valence edge in MgO₂H₂"}, "standard_errors": {}, "definitions": {"valence_offset_eV": "The film's valence edge less the substrate's.", "conduction_offset_eV": "The film's conduction edge less the substrate's.", "work_of_separation_J_per_m2": "The energy to part the interface into two relaxed slabs, with the film still strained.", "shortest_distance_across_A": "The shortest distance between an atom of the substrate and one of the film.", "interface_dipole_eV": "How far joining raises the film's levels against the substrate's, from where a common vacuum level puts them."}, "search": ["the learned potential PET-MAD, with D3's dispersion, relaxed 32 placings, and has a work of separation of 0.46 J/m² for this one", "SnS₂ ends, before relaxing and in one cell of its face, in S, Sn at 1.5 Å, S at 2.9 Å", "MgO₂H₂ ends, before relaxing and in one cell of its face, in H, O at 1.0 Å, Mg at 2.0 Å"], "other_endings": [], "bonding": "shortest distance across 2.38 Å (H–S, the film's atom first); contacts within 1.17 times their covalent radii and 0.7 Å of both atoms' shortest: none", "structure": {"cell_A": [[0.0, 6.346, 0.0], [-5.496, -3.173, 0.0], [0.0, 0.0, 53.76]], "symbols": "S Sn S S Sn S S Sn S S Sn S S Sn S S Sn S S Sn S S Sn S S Sn S S Sn S S Sn S S Sn S H O Mg O H H O Mg O H H O Mg O H H O Mg O H H O Mg O H H O Mg O H H O Mg O H H O Mg O H H O Mg O H H O Mg O H H O Mg O H H O Mg O H H O Mg O H H O Mg O H H O Mg O H H O Mg O H", "substrate_atoms": 36, "positions_from_the_learned_potential_A": [[-1.83, 1.06, 6.53], [-3.66, 0.0, 7.99], [-3.66, 2.12, 9.46], [-1.83, 1.06, 12.45], [-3.66, 0.0, 13.92], [-3.66, 2.12, 15.38], [-1.83, 1.06, 18.38], [-3.66, 0.0, 19.85], [-3.66, 2.12, 21.31], [-1.85, 1.06, 24.28], [-3.69, 0.0, 25.73], [-3.68, 2.12, 27.23], [-3.66, -2.11, 6.53], [-5.49, -3.17, 7.99], [-0.0, 2.12, 9.46], [-3.66, -2.12, 12.45], [0.0, 0.0, 13.92], [0.0, 2.12, 15.38], [-3.66, -2.12, 18.38], [0.0, 0.0, 19.85], [0.0, 2.12, 21.31], [-3.68, -2.11, 24.28], [-0.01, 0.01, 25.73], [-0.02, 2.12, 27.23], [-5.49, 1.06, 6.53], [-1.83, 3.18, 7.99], [-1.83, -1.05, 9.46], [0.0, 4.23, 12.45], [-1.83, 3.17, 13.92], [-1.83, 5.29, 15.38], [0.0, 4.23, 18.38], [-1.83, 3.17, 19.85], [-1.83, 5.29, 21.31], [-0.01, 4.23, 24.28], [-1.85, 3.17, 25.73], [-1.84, -1.06, 27.19], [-1.06, 3.73, 47.23], [-1.07, 3.73, 46.27], [-2.9, 3.73, 45.26], [-1.99, -1.03, 44.23], [-1.99, -1.03, 43.27], [-1.07, 3.73, 42.65], [-1.07, 3.73, 41.68], [-2.9, 3.74, 40.66], [-1.99, -1.02, 39.63], [-1.99, -1.03, 38.67], [-1.07, 3.73, 38.09], [-1.07, 3.73, 37.13], [-2.9, 3.74, 36.1], [-1.99, -1.02, 35.08], [-1.99, -1.03, 34.11], [-1.07, 3.72, 33.49], [-1.06, 3.73, 32.53], [-2.9, 3.74, 31.46], [-1.98, -1.02, 30.51], [-1.98, -1.02, 29.55], [-1.06, 0.55, 47.23], [-1.07, 0.56, 46.27], [-2.9, 0.56, 45.26], [-1.99, 2.15, 44.23], [-1.99, 2.15, 43.27], [-1.07, 0.56, 42.65], [-1.07, 0.56, 41.68], [-2.9, 0.56, 40.66], [-1.99, 2.15, 39.63], [-1.99, 2.15, 38.67], [-1.07, 0.56, 38.09], [-1.07, 0.56, 37.13], [-2.9, 0.56, 36.1], [-1.99, 2.15, 35.08], [-1.99, 2.15, 34.11], [-1.06, 0.57, 33.49], [-1.06, 0.57, 32.53], [-2.9, 0.56, 31.46], [-1.98, 2.15, 30.49], [-2.0, 2.15, 29.53], [-3.81, 2.14, 47.23], [-3.82, 2.15, 46.27], [-0.16, 5.32, 45.26], [-4.73, -2.61, 44.23], [-4.74, -2.61, 43.27], [-3.82, 2.15, 42.65], [-3.82, 2.15, 41.68], [-0.16, 5.32, 40.66], [-4.74, -2.61, 39.63], [-4.74, -2.61, 38.67], [-3.82, 2.15, 38.09], [-3.82, 2.15, 37.13], [-0.16, 5.32, 36.1], [-4.74, -2.61, 35.08], [-4.74, -2.61, 34.11], [-3.82, 2.14, 33.49], [-3.81, 2.15, 32.53], [-0.15, 5.32, 31.46], [-4.73, -2.61, 30.49], [-4.73, -2.62, 29.53], [-3.81, -1.03, 47.23], [-3.82, -1.03, 46.27], [-0.16, 2.15, 45.26], [-4.73, 0.56, 44.23], [-4.74, 0.56, 43.27], [-3.82, -1.03, 42.65], [-3.82, -1.03, 41.68], [-0.16, 2.15, 40.66], [-4.74, 0.56, 39.63], [-4.74, 0.56, 38.67], [-3.82, -1.03, 38.09], [-3.82, -1.03, 37.13], [-0.16, 2.15, 36.1], [-4.74, 0.56, 35.08], [-4.74, 0.56, 34.11], [-3.83, -1.03, 33.49], [-3.82, -1.02, 32.53], [-0.15, 2.15, 31.45], [-4.73, 0.56, 30.48], [-4.73, 0.57, 29.53]], "relaxed_positions_A": [[-1.83, 1.06, 6.53], [-3.66, 0.0, 7.99], [-3.66, 2.12, 9.46], [-1.83, 1.06, 12.45], [-3.66, 0.0, 13.92], [-3.66, 2.12, 15.38], [-1.83, 1.06, 18.38], [-3.66, 0.0, 19.85], [-3.66, 2.12, 21.31], [-1.84, 1.06, 24.28], [-3.68, 0.0, 25.75], [-3.68, 2.11, 27.22], [-3.66, -2.11, 6.53], [-5.49, -3.17, 7.99], [-0.0, 2.12, 9.46], [-3.66, -2.12, 12.45], [0.0, 0.0, 13.92], [0.0, 2.12, 15.38], [-3.66, -2.12, 18.38], [0.0, 0.0, 19.85], [0.0, 2.12, 21.31], [-3.67, -2.12, 24.28], [-0.01, 0.0, 25.74], [-0.01, 2.11, 27.22], [-5.49, 1.06, 6.53], [-1.83, 3.18, 7.99], [-1.83, -1.05, 9.46], [0.0, 4.23, 12.45], [-1.83, 3.17, 13.92], [-1.83, 5.29, 15.38], [0.0, 4.23, 18.38], [-1.83, 3.17, 19.85], [-1.83, 5.29, 21.31], [-0.01, 4.23, 24.28], [-1.84, 3.17, 25.74], [-1.84, -1.06, 27.19], [-1.06, 3.73, 47.23], [-1.07, 3.73, 46.28], [-2.9, 3.73, 45.27], [-1.98, -1.03, 44.23], [-1.99, -1.03, 43.27], [-1.07, 3.73, 42.65], [-1.07, 3.73, 41.68], [-2.9, 3.73, 40.66], [-1.99, -1.02, 39.63], [-1.99, -1.03, 38.67], [-1.07, 3.73, 38.09], [-1.07, 3.73, 37.13], [-2.9, 3.73, 36.1], [-1.99, -1.02, 35.08], [-1.99, -1.02, 34.12], [-1.06, 3.73, 33.51], [-1.07, 3.73, 32.55], [-2.9, 3.73, 31.51], [-1.99, -1.02, 30.52], [-1.98, -1.02, 29.57], [-1.06, 0.55, 47.23], [-1.07, 0.56, 46.28], [-2.9, 0.56, 45.27], [-1.98, 2.14, 44.23], [-1.99, 2.14, 43.27], [-1.07, 0.56, 42.65], [-1.07, 0.56, 41.68], [-2.9, 0.56, 40.66], [-1.99, 2.15, 39.63], [-1.99, 2.15, 38.67], [-1.07, 0.56, 38.09], [-1.07, 0.56, 37.13], [-2.9, 0.56, 36.1], [-1.99, 2.15, 35.08], [-1.99, 2.15, 34.12], [-1.06, 0.57, 33.51], [-1.07, 0.57, 32.55], [-2.9, 0.56, 31.51], [-1.98, 2.15, 30.49], [-1.99, 2.15, 29.54], [-3.81, 2.14, 47.23], [-3.82, 2.15, 46.28], [-0.15, 5.32, 45.27], [-4.73, -2.61, 44.23], [-4.73, -2.61, 43.27], [-3.82, 2.15, 42.65], [-3.82, 2.15, 41.68], [-0.15, 5.32, 40.66], [-4.73, -2.61, 39.63], [-4.73, -2.61, 38.67], [-3.82, 2.15, 38.09], [-3.82, 2.15, 37.13], [-0.15, 5.32, 36.1], [-4.73, -2.61, 35.08], [-4.73, -2.61, 34.12], [-3.82, 2.15, 33.51], [-3.82, 2.15, 32.54], [-0.15, 5.32, 31.51], [-4.73, -2.61, 30.49], [-4.73, -2.61, 29.54], [-3.81, -1.03, 47.23], [-3.82, -1.03, 46.28], [-0.15, 2.15, 45.27], [-4.73, 0.56, 44.23], [-4.73, 0.56, 43.27], [-3.82, -1.03, 42.65], [-3.82, -1.03, 41.68], [-0.15, 2.15, 40.66], [-4.73, 0.56, 39.63], [-4.73, 0.56, 38.67], [-3.82, -1.03, 38.09], [-3.82, -1.03, 37.13], [-0.15, 2.15, 36.1], [-4.73, 0.56, 35.08], [-4.73, 0.56, 34.12], [-3.83, -1.02, 33.51], [-3.82, -1.02, 32.55], [-0.15, 2.15, 31.5], [-4.73, 0.56, 30.49], [-4.73, 0.57, 29.54]], "largest_force_eV_per_A": 0.009}, "run_times": ["structure search with the learned potential PET-MAD and D3 (116 atoms): 289 s on 16 vCPUs (AMD EPYC).", "r²SCAN+rVV10 potentials and edges of a bulk crystal in our DFT code, 2 runs (3 to 5 atoms): 3 to 4 s each on 16 vCPUs (AMD EPYC).", "HSE06 band edges of a bulk crystal in our DFT code, 2 runs (3 to 5 atoms): 7 s each on 16 vCPUs (AMD EPYC, Intel Xeon).", "r²SCAN+rVV10 relaxation of a slab in our DFT code, 3 runs (36 to 116 atoms): 23 to 339 s each on 16 vCPUs (AMD EPYC, Intel Xeon).", "r²SCAN+rVV10 single point of a slab in our DFT code, 3 runs (36 to 116 atoms): 14 to 117 s each on 16 vCPUs (AMD EPYC)."]}